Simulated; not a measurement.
{"formula": "LiGdS2", "space_group": "I4_1/amd", "property": "magnetic ground state among collinear orders", "method": {"name": "r²SCAN", "program": "dft", "known_error": "On compounds whose moments are Gd's in our tests, it told rightly whether a magnet has a net moment or is an antiferromagnet in 74 of 88, and gave a net moment to 14 of the 68 antiferromagnets. Its competing phases and elements may have used any of our builds. Put on one zero, their energies agreed within 0.13 meV per atom in nine of ten, but about one magnetic run in fifty ended in another state."}, "notes": ["The moments are spins alone, and a site's is that within a sphere whose radius is about 0.4 of its atom's shortest bond.", "The gap in r²SCAN is typically 20 to 30% too narrow, by our tests."], "caution": "Some of these results are doubtful; see the notes after them.", "structure": {"origin_choice": 2, "cell": {"a": 5.485, "c": 11.28}, "sites": [["Li", "4a", 0, 0.75, 0.125], ["Gd", "4b", 0, 0.25, 0.375], ["S", "8e", 0, 0.25, 0.1306]], "relaxed_in": "r²SCAN", "starting_structure": "a guess, made by putting other elements into another crystal's structure, and relaxing or resizing it with learned potentials"}, "values": {"magnetic_order": "antiferromagnetic", "kind_of_order_is_decided_in_this_method": true, "net_moment_μB_per_formula_unit": 0.0, "site_moments_μB": {"Gd": [6.96, -6.96]}, "list_of_orders": [{"order": "the ground state's order (spins opposed in half of the Gd–Gd pairs at 3.93 Å and all at 5.49 Å)", "energy_meV_per_magnetic_atom": -3.1}, {"order": "spins opposed in 3/4 of the Gd–Gd pairs at 3.93 Å and half at 5.49 Å", "energy_meV_per_magnetic_atom": -2.0}, {"order": "spins opposed in 1/4 of the Gd–Gd pairs at 3.93 Å and half at 5.49 Å", "energy_meV_per_magnetic_atom": -1.6}, {"order": "spins opposed in all of the Gd–Gd pairs at 3.93 Å and none at 5.49 Å", "energy_meV_per_magnetic_atom": -1.0}, {"order": "parallel spins", "energy_meV_per_magnetic_atom": 0}]}, "ground_state": {"method": "r²SCAN", "program": "dft", "energy_above_hull_meV_per_atom": 0}, "notes_on_the_results": {"notes": ["By their coarse meshes of k-points, the list's energies can be several meV off.", "Spins are opposed in half of the Gd–Gd pairs at 3.93 Å and in all at 5.49 Å. The spins form (110) layers 1.9 Å apart, two up and two down. The pairs that S bridges at over 140° are Gd–S–Gd at 5.49 Å (177°), all opposed.", "This is the lowest state found from six collinear starts. The list's distances and energies, per Gd, are from rougher runs with fewer k-points, on the structure relaxed from parallel spins. With the full k-points, and relaxed only where that promised a gain, this state lies 3.1 meV per Gd below parallel spins. Relaxing this order promised next to no gain, so its structure is the one to which the parallel start relaxed. The list leaves out further states, from −0.6 up."]}}